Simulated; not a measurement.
{"material": "Cm AlGa₃N₄(010) [wurtzite (11-20)] on Pnma LaInO₃(110)", "family": "junctions of semiconductors and insulators", "design": {"substrate": "LaInO3", "film": "AlGa3N4", "fit": 1}, "method": "One abrupt interface between two stoichiometric slabs in vacuum, at 0 K, with the film strained to the substrate. Indices are on the axes of each space group's standard setting. Each crystal was relaxed beforehand in r²SCAN+rVV10 in VASP. The learned potential PET-MAD ranked its faces and endings, and with D3 chose the arrangement, and but for magnetic metals and some other magnets set the film's thinning and inner displacements and each slab's far face, which DFT holds as they are. r²SCAN+rVV10 in our DFT code (PAW, 480 eV, dipole correction) relaxed up to 6 Å on each side of the interface, and the same atoms of each slab alone, for up to three pairs of endings. The values are those of the pair with the highest work of separation less the cost of its two cuts, which is the potential's less what the bare slabs gain in DFT. Band edges are those of the unstrained bulk crystals in HSE06, plus any spin–orbit shift from r²SCAN in VASP, lined up by the atoms' potentials in each slab's middle, and followed to the interface along any field there.", "check_against_measurements": {"summary": "The valence offsets were compared with published measurements on 103 pairs, whatever face was measured, and the conduction offsets on 40, many of them derived from measured gaps. They were 0.91 and 0.93 eV off (root mean square). Half of the valence offsets were within 0.38 eV, but 19 missed by over 1 eV, and the worst by 3.9 eV. Sorted afterwards, those with a face that is said to be made neutral by a partly filled plane, or with a warning of a field, did no better than predicting no change, and those with a gap of over 6 eV were about 1.2 eV off. The work and the dipole are unchecked. About a fifth of the library was added after this comparison: most of its magnets, ordered alloys and semimetals, every crystal of over 24 atoms, and those with Pr, Nd or a noble gas.", "properties": {"valence offset": {"bar": "missed, with a mean error in a change of 0.92 eV, against a bar of 0.35 and 1.76 for predicting no change", "least_change_taken_as_resolved": "0.95 eV"}, "conduction offset": {"bar": "missed, with a mean error in a change of 0.70 eV, against a bar of 0.35 and 1.42 for predicting no change", "least_change_taken_as_resolved": "0.95 eV"}}}, "known_limit": "Our DFT code often warns that a k-mesh, which is shifted off Γ, lacks the crystal's symmetry. For 107 bulk crystals with that warning, the HSE06 gaps were within 0.1 eV of VASP's. Its effect on the slabs is untested.", "warnings": ["AlGa₃N₄ is a small ordered cell, which stands for a crystal whose mixed atoms are usually disordered. Its gap and band edges may differ from a random one's by a few tenths of an eV.", "Nothing tests how far the two crystals would react in time, or whether this interface could be grown. Other faces, endings or oxygen contents can give very different values."], "caution": "Some of these results are doubtful; see the notes after them.", "substrate": {"formula": "LaInO3", "space_group": "Pnma", "lattice_lengths_A": [5.941, 8.227, 5.723], "face": "(110)", "cells_in_the_ending": 1, "outer_planes_before_relaxing": "O₂, LaO at 0.6 Å, In₂ at 1.4 Å, LaO at 2.2 Å (the cut goes through a plane of LaO₃, and leaves it partly filled, with O₂)", "on_the_relaxed_bare_face": "each element's outermost atom lies at a depth of 0.0 Å for O, 0.4 Å for La and 1.3 Å for In", "hse06_gap_eV": 4.35, "r2scan_rvv10_gap_without_spin_orbit_coupling_eV": 3.51, "spin_orbit_coupling_included": true, "bare_ionisation_energy_eV": 6.92, "bare_electron_affinity_eV": 2.57}, "film": {"formula": "AlGa3N4", "space_group": "Cm", "lattice_lengths_A": [11.642, 3.161, 5.475], "face": "(010)", "cells_in_the_ending": 1, "outer_planes_before_relaxing": "AlGa₃N₄, AlGa₃N₄ at 1.6 Å", "on_the_relaxed_bare_face": "each element's outermost atom lies at a depth of 0.0 Å for N, 0.2 Å for Ga and 0.3 Å for Al", "note": "The lattice lengths are the unstrained crystal's, and the bare levels the strained film's.", "hse06_gap_eV": 3.73, "r2scan_rvv10_gap_without_spin_orbit_coupling_eV": 2.87, "spin_orbit_coupling_included": true, "bare_ionisation_energy_eV": 6.74, "bare_electron_affinity_eV": 3.0}, "fit": "1 cell of AlGa₃N₄(010) on 1 of LaInO₃(110), with [001] along [001], in 58.1 Å² and 176 atoms; the film is strained by +4.5% and −1.2% in the plane and −1.0% along its normal", "values": {"valence_offset_eV": 1.24, "conduction_offset_eV": 0.63, "work_of_separation_J_per_m2": 2.15, "shortest_distance_across_A": 1.79, "interface_dipole_eV": 1.06, "alignment": "staggered (type II), with the lower conduction edge in LaInO₃ and the higher valence edge in AlGa₃N₄"}, "standard_errors": {"work_of_separation_J_per_m2": 0.02, "valence_offset_eV": 0.31, "conduction_offset_eV": 0.31, "interface_dipole_eV": 0.19}, "definitions": {"valence_offset_eV": "The film's valence edge less the substrate's.", "conduction_offset_eV": "The film's conduction edge less the substrate's.", "work_of_separation_J_per_m2": "The energy to part the interface into two relaxed slabs, with the film still strained.", "shortest_distance_across_A": "The shortest distance between an atom of the substrate and one of the film.", "interface_dipole_eV": "How far joining raises the film's levels against the substrate's, from where a common vacuum level puts them.", "standard_errors": "Rough allowances for tied endings, a field in a slab, charge in r²SCAN's bands or a semimetal's gap on the k-mesh. They aren't statistical, and leave out the method's own error."}, "search": ["the learned potential PET-MAD, with D3's dispersion, relaxed 64 placings of 2 pairs of endings, and has a work of separation of 2.14 J/m² for this one", "LaInO₃ ends, before relaxing and in one cell of its face, in O₂, LaO at 0.6 Å, In₂ at 1.4 Å, LaO at 2.2 Å (the cut goes through a plane of LaO₃, and leaves it partly filled, with O₂)", "AlGa₃N₄ ends, before relaxing and in one cell of its face, in AlGa₃N₄, AlGa₃N₄ at 1.6 Å", "AlGa₃N₄'s indices are on its ordered cell's axes, and its (010) is the (11-20) face of its parent wurtzite"], "other_endings": ["in the same DFT with LaInO₃ ending in La, O₂ at 0.4 Å, O at 0.8 Å, In₂ at 1.5 Å (the cut goes through a plane of LaO₄, and leaves it partly filled, with O₂), which ranks 0.01 J/m² behind: valence offset +0.62 eV, conduction offset +0.00 eV, dipole +1.44 eV and work of separation 2.11 J/m², with a bare ionisation energy of 5.91 eV for LaInO₃ and Al–O nearest across (its joined cell's furthest atom, of O, moved 1.35 Å; less sure, for a rearranged joined cell)", "another pair of endings ties with the first, in this ranking or in the potential's alone, so its values could have come first"], "bonding": "shortest distance across 1.79 Å (Al–O, the film's atom first); contacts within 1.17 times their covalent radii and 0.7 Å of both atoms' shortest: Al–O 1.7 per nm² at 1.79 Å, Ga–O 5.2 per nm² at 1.86–1.97 Å, N–In 3.4 per nm² at 2.21–2.29 Å, N–La 1.7 per nm² at 2.41 Å", "structure": {"cell_A": [[5.723, 0.0, 0.0], [0.0, 10.147, 0.0], [0.0, 0.0, 51.2]], "symbols": "O O La O In In O La O O O O La O In In O La O O O O La O In In O La O O O O La O In In O La O O O O La O In In O La O O O O La O In In O La O O O O La O In In O La O O O O La O In In O La O O Ga Ga Ga Al N N N N Ga Ga Ga Al N N N N Ga Ga Ga Al N N N N Ga Ga Ga Al N N N N Ga Ga Ga Al N N N N Ga Ga Ga Al N N N N Ga Ga Ga Al N N N N Ga Ga Ga Al N N N N Ga Ga Ga Al N N N N Ga Ga Ga Al N N N N Ga Ga Ga Al N N N N Ga Ga Ga Al N N N N", "substrate_atoms": 80, "positions_from_the_learned_potential_A": [[0.67, 5.76, 6.82], [3.66, 7.59, 7.32], [2.81, 5.47, 7.24], [4.09, 3.31, 7.43], [2.74, 2.13, 8.31], [5.56, 7.08, 8.1], [1.36, 0.71, 8.62], [2.85, 8.9, 9.08], [1.98, 3.94, 9.12], [4.51, 5.69, 9.39], [1.66, 6.86, 9.4], [5.19, 8.66, 9.5], [5.44, 3.56, 9.44], [4.03, 1.36, 9.81], [0.09, 0.33, 10.44], [2.76, 5.37, 10.56], [1.78, 9.39, 11.2], [0.08, 7.26, 11.45], [0.68, 2.16, 11.41], [3.95, 3.88, 11.65], [1.1, 5.12, 11.85], [3.49, 6.89, 11.92], [2.97, 1.73, 11.99], [4.63, 9.8, 12.21], [2.86, 8.69, 12.91], [0.0, 3.62, 12.91], [1.12, 7.6, 13.57], [2.77, 5.47, 13.85], [2.21, 0.37, 13.89], [4.6, 2.17, 14.07], [1.74, 3.33, 14.15], [5.07, 5.13, 14.33], [5.63, 0.03, 14.37], [3.98, 8.05, 14.65], [0.0, 6.96, 15.32], [2.86, 1.88, 15.32], [1.74, 5.86, 15.98], [0.09, 3.74, 16.26], [0.65, 8.78, 16.3], [3.98, 0.43, 16.48], [1.12, 1.59, 16.56], [3.52, 3.39, 16.74], [2.95, 8.44, 16.78], [4.6, 6.31, 17.06], [2.86, 5.22, 17.72], [0.0, 0.14, 17.72], [1.12, 4.12, 18.39], [2.77, 2.0, 18.67], [2.21, 7.04, 18.71], [4.6, 8.84, 18.88], [1.74, 10.0, 18.97], [5.07, 1.65, 19.15], [5.63, 6.7, 19.18], [3.98, 4.57, 19.47], [0.0, 3.48, 20.13], [2.86, 8.55, 20.13], [1.85, 2.53, 20.77], [0.09, 0.28, 21.17], [0.64, 5.32, 21.05], [3.97, 7.09, 21.26], [1.12, 8.28, 21.38], [3.5, 10.05, 21.58], [2.9, 4.99, 21.6], [4.85, 2.55, 21.96], [2.94, 1.78, 22.41], [5.66, 6.81, 22.46], [1.3, 0.78, 23.24], [2.58, 8.68, 23.52], [2.49, 3.52, 23.51], [4.82, 5.16, 23.62], [1.75, 6.5, 23.56], [4.97, 8.6, 23.74], [0.27, 2.92, 24.17], [4.42, 1.59, 25.39], [5.04, 9.79, 25.52], [3.2, 4.9, 24.98], [1.24, 9.0, 25.67], [0.33, 6.68, 25.53], [1.14, 4.47, 25.76], [3.72, 6.88, 25.53], [0.56, 2.27, 44.13], [4.8, 4.82, 44.12], [0.58, 7.34, 44.13], [4.8, 9.88, 44.1], [0.77, 4.09, 44.28], [4.61, 6.63, 44.38], [0.72, 9.15, 44.32], [4.63, 1.49, 44.34], [3.61, 7.25, 42.86], [1.77, 9.77, 42.84], [3.62, 2.16, 42.86], [1.76, 4.7, 42.82], [3.66, 9.2, 42.79], [1.77, 1.57, 42.81], [3.58, 4.12, 42.81], [1.76, 6.6, 42.82], [0.77, 2.18, 41.21], [4.62, 4.7, 41.21], [0.78, 7.24, 41.21], [4.61, 9.78, 41.21], [0.81, 4.15, 41.22], [4.62, 6.65, 41.25], [0.73, 9.2, 41.23], [4.62, 1.54, 41.24], [3.64, 7.25, 39.67], [1.75, 9.77, 39.67], [3.64, 2.17, 39.67], [1.75, 4.71, 39.67], [3.67, 9.21, 39.67], [1.77, 1.57, 39.67], [3.59, 4.12, 39.67], [1.77, 6.61, 39.67], [0.78, 2.18, 38.1], [4.61, 4.7, 38.1], [0.78, 7.24, 38.1], [4.61, 9.78, 38.1], [0.81, 4.14, 38.1], [4.63, 6.65, 38.1], [0.72, 9.19, 38.1], [4.63, 1.54, 38.1], [3.64, 7.25, 36.54], [1.75, 9.77, 36.54], [3.64, 2.17, 36.54], [1.75, 4.71, 36.54], [3.67, 9.21, 36.54], [1.77, 1.57, 36.54], [3.59, 4.12, 36.54], [1.77, 6.61, 36.54], [0.78, 2.18, 34.97], [4.61, 4.7, 34.97], [0.78, 7.24, 34.97], [4.61, 9.78, 34.97], [0.81, 4.14, 34.97], [4.63, 6.65, 34.97], [0.72, 9.19, 34.97], [4.63, 1.54, 34.97], [3.64, 7.25, 33.41], [1.75, 9.77, 33.41], [3.64, 2.17, 33.41], [1.75, 4.71, 33.41], [3.67, 9.21, 33.41], [1.77, 1.57, 33.41], [3.59, 4.12, 33.41], [1.77, 6.61, 33.41], [0.78, 2.18, 31.83], [4.61, 4.69, 31.83], [0.77, 7.25, 31.89], [4.61, 9.79, 31.85], [0.79, 4.13, 31.87], [4.63, 6.64, 31.85], [0.73, 9.2, 31.85], [4.63, 1.54, 31.82], [3.62, 7.24, 30.3], [1.78, 9.8, 30.3], [3.65, 2.17, 30.24], [1.73, 4.7, 30.33], [3.69, 9.21, 30.28], [1.77, 1.58, 30.27], [3.58, 4.13, 30.24], [1.76, 6.6, 30.37], [0.79, 2.14, 28.64], [4.62, 4.68, 28.65], [0.75, 7.27, 28.85], [4.67, 9.81, 28.75], [0.77, 4.08, 28.8], [4.62, 6.64, 28.7], [0.77, 9.22, 28.73], [4.63, 1.55, 28.64], [3.42, 7.31, 27.31], [1.91, 9.86, 27.22], [3.58, 2.17, 27.06], [1.81, 4.66, 27.4], [3.77, 9.21, 27.21], [1.76, 1.58, 27.08], [3.6, 4.11, 27.06], [1.74, 6.52, 27.46]], "relaxed_positions_A": [[0.67, 5.76, 6.82], [3.66, 7.59, 7.32], [2.81, 5.47, 7.24], [4.09, 3.31, 7.43], [2.74, 2.13, 8.31], [5.56, 7.08, 8.1], [1.36, 0.71, 8.62], [2.85, 8.9, 9.08], [1.98, 3.94, 9.12], [4.51, 5.69, 9.39], [1.66, 6.86, 9.4], [5.19, 8.66, 9.5], [5.44, 3.56, 9.44], [4.03, 1.36, 9.81], [0.09, 0.33, 10.44], [2.76, 5.37, 10.56], [1.78, 9.39, 11.2], [0.08, 7.26, 11.45], [0.68, 2.16, 11.41], [3.95, 3.88, 11.65], [1.1, 5.12, 11.85], [3.49, 6.89, 11.92], [2.97, 1.73, 11.99], [4.63, 9.8, 12.21], [2.86, 8.69, 12.91], [0.0, 3.62, 12.91], [1.12, 7.6, 13.57], [2.77, 5.47, 13.85], [2.21, 0.37, 13.89], [4.6, 2.17, 14.07], [1.74, 3.33, 14.15], [5.07, 5.13, 14.33], [5.63, 0.03, 14.37], [3.98, 8.05, 14.65], [0.0, 6.96, 15.32], [2.86, 1.88, 15.32], [1.74, 5.86, 15.98], [0.09, 3.74, 16.26], [0.65, 8.78, 16.3], [3.98, 0.43, 16.48], [1.12, 1.59, 16.56], [3.52, 3.39, 16.74], [2.95, 8.44, 16.78], [4.6, 6.31, 17.06], [2.86, 5.22, 17.72], [0.0, 0.14, 17.72], [1.12, 4.12, 18.39], [2.77, 2.0, 18.67], [2.21, 7.04, 18.71], [4.6, 8.84, 18.88], [1.74, 10.0, 18.97], [5.07, 1.65, 19.15], [5.63, 6.7, 19.18], [3.98, 4.57, 19.47], [0.0, 3.48, 20.13], [2.86, 8.55, 20.13], [1.84, 2.52, 20.77], [0.09, 0.27, 21.16], [0.63, 5.31, 21.06], [3.96, 7.09, 21.27], [1.12, 8.27, 21.39], [3.5, 10.04, 21.59], [2.9, 4.98, 21.58], [4.83, 2.56, 21.95], [2.93, 1.77, 22.42], [5.66, 6.81, 22.47], [1.28, 0.77, 23.25], [2.6, 8.66, 23.52], [2.48, 3.54, 23.5], [4.81, 5.17, 23.64], [1.75, 6.48, 23.58], [4.97, 8.6, 23.76], [0.24, 2.94, 24.15], [4.4, 1.61, 25.38], [5.07, 9.83, 25.51], [3.16, 4.93, 24.97], [1.24, 9.0, 25.69], [0.31, 6.69, 25.54], [1.12, 4.48, 25.77], [3.71, 6.88, 25.54], [0.56, 2.28, 44.15], [4.79, 4.83, 44.13], [0.58, 7.35, 44.14], [4.8, 9.89, 44.11], [0.77, 4.09, 44.29], [4.6, 6.63, 44.39], [0.72, 9.16, 44.33], [4.62, 1.5, 44.36], [3.61, 7.26, 42.87], [1.77, 9.78, 42.86], [3.62, 2.17, 42.87], [1.76, 4.7, 42.84], [3.66, 9.21, 42.81], [1.76, 1.57, 42.83], [3.58, 4.12, 42.82], [1.76, 6.6, 42.83], [0.77, 2.19, 41.23], [4.61, 4.71, 41.22], [0.77, 7.25, 41.22], [4.61, 9.79, 41.22], [0.81, 4.15, 41.24], [4.61, 6.66, 41.26], [0.73, 9.2, 41.25], [4.62, 1.54, 41.25], [3.64, 7.26, 39.68], [1.75, 9.78, 39.68], [3.64, 2.17, 39.68], [1.74, 4.71, 39.68], [3.67, 9.22, 39.68], [1.76, 1.58, 39.68], [3.58, 4.13, 39.68], [1.77, 6.62, 39.68], [0.78, 2.19, 38.12], [4.61, 4.7, 38.12], [0.78, 7.24, 38.12], [4.61, 9.79, 38.12], [0.8, 4.15, 38.12], [4.63, 6.65, 38.12], [0.72, 9.2, 38.12], [4.63, 1.54, 38.12], [3.64, 7.26, 36.55], [1.75, 9.78, 36.55], [3.64, 2.17, 36.55], [1.74, 4.71, 36.55], [3.67, 9.22, 36.55], [1.76, 1.58, 36.55], [3.58, 4.13, 36.55], [1.77, 6.62, 36.55], [0.78, 2.19, 34.99], [4.61, 4.7, 34.99], [0.78, 7.24, 34.99], [4.61, 9.79, 34.99], [0.8, 4.15, 34.99], [4.63, 6.65, 34.99], [0.72, 9.2, 34.99], [4.63, 1.54, 34.99], [3.64, 7.26, 33.42], [1.75, 9.78, 33.42], [3.64, 2.17, 33.42], [1.74, 4.71, 33.42], [3.67, 9.22, 33.42], [1.76, 1.58, 33.42], [3.58, 4.13, 33.42], [1.77, 6.62, 33.42], [0.78, 2.18, 31.85], [4.6, 4.7, 31.84], [0.77, 7.25, 31.9], [4.61, 9.8, 31.86], [0.78, 4.14, 31.89], [4.62, 6.65, 31.86], [0.73, 9.2, 31.86], [4.62, 1.55, 31.83], [3.62, 7.25, 30.31], [1.78, 9.8, 30.31], [3.64, 2.18, 30.24], [1.73, 4.7, 30.34], [3.68, 9.22, 30.29], [1.77, 1.59, 30.28], [3.57, 4.13, 30.26], [1.76, 6.61, 30.39], [0.78, 2.14, 28.65], [4.61, 4.69, 28.66], [0.74, 7.27, 28.86], [4.67, 9.82, 28.76], [0.75, 4.09, 28.82], [4.61, 6.65, 28.71], [0.78, 9.22, 28.74], [4.62, 1.56, 28.64], [3.41, 7.32, 27.32], [1.92, 9.86, 27.23], [3.56, 2.18, 27.06], [1.8, 4.67, 27.41], [3.78, 9.22, 27.21], [1.75, 1.58, 27.09], [3.58, 4.12, 27.08], [1.73, 6.52, 27.47]], "largest_force_eV_per_A": 0.055}, "notes_on_the_results": {"warnings": ["LaInO₃'s bare levels, and so the dipole, are those of its partly filled plane, and may be far from a real surface's. So may the line-up, where the crystals hardly bond.", "The joined cell has rearranged, moving an atom of O in LaInO₃ by 1.3 Å, and another search could end elsewhere.", "The crystals have begun to react or mix, and the values include that. These atoms have lost at least half of their shortest bonds to their own crystal, and are bonded to the other: 1 O of LaInO₃ (from In to Ga)."]}, "run_times": ["structure search with the learned potential PET-MAD and D3 (176 atoms): 618 s on 16 vCPUs (AMD EPYC).", "r²SCAN+rVV10 potentials and edges of a bulk crystal in our DFT code, 2 runs (8 to 20 atoms): 8 to 13 s each on 16 vCPUs (AMD EPYC, Intel Xeon).", "HSE06 band edges of a bulk crystal in our DFT code (20 atoms): 16 s on 60 vCPUs (AMD EPYC).", "HSE06 band edges of a bulk crystal in our DFT code (8 atoms): 14 s on 16 vCPUs (Intel Xeon).", "r²SCAN+rVV10 relaxation of a slab in our DFT code, 5 runs (80 to 176 atoms): 64 to 1,103 s each on 16 vCPUs (AMD EPYC, Intel Xeon).", "r²SCAN+rVV10 single point of a slab in our DFT code, 5 runs (80 to 176 atoms): 39 to 241 s each on 16 vCPUs (Intel Xeon)."]}